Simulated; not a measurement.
{"material": "P6₃/mmc YCuO₂(11-22) on Fm-3m SnF₃(100)", "family": "junctions of semiconductors and insulators", "design": {"substrate": "SnF3", "film": "YCuO2", "fit": 1}, "method": "One abrupt interface between two stoichiometric slabs in vacuum, at 0 K, with the film strained to the substrate. Indices are on the axes of each space group's standard setting. Each crystal was relaxed beforehand in r²SCAN+rVV10 in VASP. The learned potential PET-MAD ranked its faces and endings, and with D3 chose the arrangement, and but for magnetic metals and some other magnets set the film's thinning and inner displacements and each slab's far face, which DFT holds as they are. r²SCAN+rVV10 in our DFT code (PAW, 480 eV, dipole correction) relaxed up to 6 Å on each side of the interface, and the same atoms of each slab alone, for up to three pairs of endings. The values are those of the pair with the highest work of separation less the cost of its two cuts, which is the potential's less what the bare slabs gain in DFT. Band edges are those of the unstrained bulk crystals in HSE06, plus any spin–orbit shift from r²SCAN in VASP, lined up by the atoms' potentials in each slab's middle, and followed to the interface along any field there.", "check_against_measurements": {"summary": "The valence offsets were compared with published measurements on 103 pairs, whatever face was measured, and the conduction offsets on 40, many of them derived from measured gaps. They were 0.91 and 0.93 eV off (root mean square). Half of the valence offsets were within 0.38 eV, but 19 missed by over 1 eV, and the worst by 3.9 eV. Sorted afterwards, those with a face that is said to be made neutral by a partly filled plane, or with a warning of a field, did no better than predicting no change, and those with a gap of over 6 eV were about 1.2 eV off. The work and the dipole are unchecked. About a fifth of the library was added after this comparison: most of its magnets, ordered alloys and semimetals, every crystal of over 24 atoms, and those with Pr, Nd or a noble gas.", "properties": {"valence offset": {"bar": "missed, with a mean error in a change of 0.92 eV, against a bar of 0.35 and 1.76 for predicting no change", "least_change_taken_as_resolved": "0.95 eV"}, "conduction offset": {"bar": "missed, with a mean error in a change of 0.70 eV, against a bar of 0.35 and 1.42 for predicting no change", "least_change_taken_as_resolved": "0.95 eV"}}}, "known_limit": "Our DFT code often warns that a k-mesh, which is shifted off Γ, lacks the crystal's symmetry. For 107 bulk crystals with that warning, the HSE06 gaps were within 0.1 eV of VASP's. Its effect on the slabs is untested.", "warnings": ["Nothing tests how far the two crystals would react in time, or whether this interface could be grown. Other faces, endings or oxygen contents can give very different values."], "caution": "Some of these results are doubtful; see the notes after them.", "substrate": {"formula": "SnF3", "space_group": "Fm-3m", "lattice_lengths_A": [8.683, 8.683, 8.683], "face": "(100)", "cells_in_the_ending": 1, "outer_planes_before_relaxing": "F, Sn₂F₄ at 2.0 Å", "on_the_relaxed_bare_face": "each element's outermost atom lies at a depth of 0.0 Å for F and 1.7 Å for Sn", "hse06_gap_eV": 3.97, "r2scan_rvv10_gap_without_spin_orbit_coupling_eV": 3.2, "spin_orbit_coupling_included": true, "bare_ionisation_energy_eV": 8.16, "bare_electron_affinity_eV": 4.19}, "film": {"formula": "YCuO2", "space_group": "P6_3/mmc", "lattice_lengths_A": [3.519, 3.519, 11.347], "face": "(11-22)", "cells_in_the_ending": 1, "outer_planes_before_relaxing": "O, Cu at 0.5 Å, O at 1.1 Å, Y₂ at 1.4 Å (the cut goes through a plane of O₂, and leaves it partly filled, with O)", "on_the_relaxed_bare_face": "each element's outermost atom lies at a depth of 0.0 Å for O, 0.5 Å for Cu and 1.1 Å for Y", "note": "The lattice lengths are the unstrained crystal's, and the bare levels the strained film's.", "hse06_gap_eV": 3.93, "r2scan_rvv10_gap_without_spin_orbit_coupling_eV": 2.94, "spin_orbit_coupling_included": true, "bare_ionisation_energy_eV": 5.72, "bare_electron_affinity_eV": 1.79}, "fit": "1 cell of YCuO₂(11-22) on 2 of SnF₃(100), with [1-100] along [011], in 75.4 Å² and 168 atoms; the film is strained by +3.4% and +0.7% in the plane and −2.1% along its normal", "values": {"valence_offset_eV": 1.78, "conduction_offset_eV": 1.74, "work_of_separation_J_per_m2": 1.25, "shortest_distance_across_A": 2.02, "interface_dipole_eV": -0.66, "alignment": "staggered (type II), with the lower conduction edge in SnF₃ and the higher valence edge in YCuO₂"}, "standard_errors": {}, "definitions": {"valence_offset_eV": "The film's valence edge less the substrate's.", "conduction_offset_eV": "The film's conduction edge less the substrate's.", "work_of_separation_J_per_m2": "The energy to part the interface into two relaxed slabs, with the film still strained.", "shortest_distance_across_A": "The shortest distance between an atom of the substrate and one of the film.", "interface_dipole_eV": "How far joining raises the film's levels against the substrate's, from where a common vacuum level puts them."}, "search": ["the learned potential PET-MAD, with D3's dispersion, relaxed 32 placings, and has a work of separation of 1.28 J/m² for this one", "SnF₃ ends, before relaxing and in one cell of its face, in F, Sn₂F₄ at 2.0 Å", "YCuO₂ ends, before relaxing and in one cell of its face, in O, Cu at 0.5 Å, O at 1.1 Å, Y₂ at 1.4 Å (the cut goes through a plane of O₂, and leaves it partly filled, with O)"], "other_endings": [], "bonding": "shortest distance across 2.02 Å (O–Sn, the film's atom first); contacts within 1.17 times their covalent radii and 0.7 Å of both atoms' shortest: O–Sn 2.7 per nm² at 2.02–2.15 Å, Y–F 8.0 per nm² at 2.35–2.48 Å", "structure": {"cell_A": [[6.14, 0.0, 0.0], [0.0, 12.279, 0.0], [0.0, 0.0, 51.84]], "symbols": "F Sn Sn F F F F F F Sn Sn F F F F F F Sn Sn F F F F F F Sn Sn F F F F F F Sn Sn F F F F F F Sn Sn F F F F F F Sn Sn F F F F F F Sn Sn F F F F F F Sn Sn F F F F F F Sn Sn F F F F F O Cu O Y Y O O Cu Cu O O Y Y O O Cu Cu O O Y Y O O Cu Cu O O Y Y O O Cu Cu O O Y Y O O Cu Cu O O Y Y O O Cu Cu O O Y Y O O Cu Cu O O Y Y O O Cu Cu O O Y Y O O Cu Cu O O Y Y O O Cu Cu O O Y Y O Cu O", "substrate_atoms": 80, "positions_from_the_learned_potential_A": [[6.09, 6.34, 6.62], [6.13, 11.93, 8.44], [3.08, 2.63, 8.3], [4.72, 1.02, 8.95], [1.42, 4.4, 8.24], [4.71, 4.39, 8.27], [1.4, 1.03, 8.91], [0.01, 11.43, 10.37], [3.07, 3.05, 10.44], [3.07, 3.07, 12.47], [6.14, 0.0, 12.47], [1.67, 4.47, 12.47], [4.47, 1.67, 12.47], [1.67, 1.67, 12.47], [4.47, 4.47, 12.47], [3.07, 3.07, 14.45], [6.14, 0.0, 14.83], [0.0, 0.0, 16.81], [3.07, 3.07, 16.81], [4.74, 1.4, 16.81], [1.4, 4.74, 16.81], [4.74, 4.74, 16.81], [1.4, 1.4, 16.81], [0.0, 0.0, 18.8], [3.07, 3.07, 19.17], [3.07, 3.07, 21.15], [0.0, 0.0, 21.15], [1.67, 4.47, 21.15], [4.47, 1.67, 21.15], [1.67, 1.67, 21.15], [4.47, 4.47, 21.15], [3.06, 3.13, 23.1], [3.32, 0.36, 23.37], [1.68, 0.56, 24.36], [4.99, 2.68, 25.75], [0.47, 1.86, 23.59], [3.8, 4.67, 25.81], [1.93, 4.01, 27.48], [2.45, 1.98, 25.6], [0.45, 0.55, 26.0], [6.09, 0.2, 6.62], [6.13, 5.79, 8.44], [3.08, 8.77, 8.3], [4.72, 7.16, 8.95], [1.42, 10.54, 8.24], [4.71, 10.53, 8.27], [1.4, 7.17, 8.91], [0.01, 5.29, 10.37], [3.07, 9.19, 10.44], [3.07, 9.21, 12.47], [6.14, 6.14, 12.47], [1.67, 10.61, 12.47], [4.47, 7.81, 12.47], [1.67, 7.81, 12.47], [4.47, 10.61, 12.47], [3.07, 9.21, 14.45], [6.14, 6.14, 14.83], [0.0, 6.14, 16.81], [3.07, 9.21, 16.81], [4.74, 7.54, 16.81], [1.4, 10.88, 16.81], [4.74, 10.88, 16.81], [1.4, 7.54, 16.81], [0.0, 6.14, 18.8], [3.07, 9.21, 19.17], [3.07, 9.21, 21.15], [0.0, 6.14, 21.15], [1.67, 10.61, 21.15], [4.47, 7.81, 21.15], [1.67, 7.81, 21.15], [4.47, 10.61, 21.15], [3.07, 9.19, 23.15], [0.66, 4.15, 25.14], [1.93, 5.39, 26.01], [4.35, 10.26, 24.75], [0.29, 6.47, 26.44], [2.38, 11.18, 25.28], [0.59, 11.52, 23.39], [2.29, 6.58, 24.56], [2.8, 6.55, 27.47], [5.68, 0.42, 45.22], [5.87, 11.01, 44.69], [5.96, 9.22, 44.37], [4.55, 1.6, 44.07], [1.67, 8.18, 44.01], [2.59, 0.94, 43.63], [3.53, 7.1, 43.64], [2.5, 11.46, 43.32], [3.57, 5.36, 43.2], [3.64, 3.55, 42.93], [2.68, 9.7, 42.9], [1.71, 2.44, 42.4], [4.74, 8.69, 42.62], [5.74, 1.63, 42.18], [0.67, 7.71, 42.15], [5.79, 12.09, 41.75], [0.71, 5.95, 41.67], [0.66, 4.17, 41.27], [5.76, 10.33, 41.23], [4.74, 3.29, 40.93], [1.67, 9.37, 40.86], [2.73, 2.22, 40.5], [3.7, 8.37, 40.52], [2.72, 0.46, 40.0], [3.69, 6.61, 40.03], [3.7, 4.83, 39.57], [2.69, 10.98, 39.57], [1.66, 3.8, 39.25], [4.73, 9.94, 39.25], [5.76, 2.77, 38.92], [0.63, 8.91, 38.92], [5.76, 1.0, 38.42], [0.63, 7.14, 38.43], [0.63, 5.37, 37.93], [5.76, 11.51, 37.93], [4.73, 4.34, 37.6], [1.66, 10.48, 37.6], [2.69, 3.31, 37.28], [3.7, 9.45, 37.28], [2.69, 1.54, 36.78], [3.7, 7.68, 36.78], [3.7, 5.91, 36.28], [2.69, 12.05, 36.28], [1.66, 4.88, 35.96], [4.73, 11.02, 35.96], [5.76, 3.85, 35.63], [0.63, 9.99, 35.63], [5.76, 2.08, 35.13], [0.63, 8.22, 35.13], [0.63, 6.45, 34.64], [5.76, 0.31, 34.63], [4.73, 5.42, 34.31], [1.66, 11.56, 34.31], [2.69, 4.39, 33.99], [3.7, 10.53, 33.99], [2.69, 2.62, 33.49], [3.7, 8.76, 33.49], [3.7, 6.99, 32.99], [2.69, 0.85, 32.99], [1.66, 5.96, 32.67], [4.73, 12.1, 32.66], [5.76, 4.97, 32.34], [0.64, 11.12, 32.34], [5.74, 3.2, 31.83], [0.64, 9.35, 31.88], [0.65, 7.58, 31.42], [5.74, 1.43, 31.39], [4.74, 6.56, 31.02], [1.65, 0.43, 31.02], [2.7, 5.6, 30.68], [3.69, 11.69, 30.69], [2.71, 3.81, 30.3], [3.75, 9.95, 30.09], [3.76, 8.14, 29.64], [2.64, 2.07, 29.75], [1.66, 7.28, 29.46], [4.68, 1.04, 29.34], [5.84, 6.08, 29.12], [0.59, 0.11, 29.02], [5.67, 4.3, 28.68], [0.53, 10.57, 28.72], [0.51, 8.79, 28.41], [5.61, 2.63, 27.83], [4.94, 7.73, 27.74], [1.67, 1.6, 27.79], [3.44, 0.37, 27.69], [3.77, 10.87, 27.43], [4.04, 9.27, 26.49]], "relaxed_positions_A": [[6.09, 6.34, 6.62], [6.13, 11.93, 8.44], [3.08, 2.63, 8.3], [4.72, 1.02, 8.95], [1.42, 4.4, 8.24], [4.71, 4.39, 8.27], [1.4, 1.03, 8.91], [0.01, 11.43, 10.37], [3.07, 3.05, 10.44], [3.07, 3.07, 12.47], [6.14, 0.0, 12.47], [1.67, 4.47, 12.47], [4.47, 1.67, 12.47], [1.67, 1.67, 12.47], [4.47, 4.47, 12.47], [3.07, 3.07, 14.45], [6.14, 0.0, 14.83], [0.0, 0.0, 16.81], [3.07, 3.07, 16.81], [4.74, 1.4, 16.81], [1.4, 4.74, 16.81], [4.74, 4.74, 16.81], [1.4, 1.4, 16.81], [0.0, 0.0, 18.8], [3.07, 3.07, 19.17], [3.07, 3.07, 21.15], [0.0, 0.0, 21.15], [1.67, 4.47, 21.15], [4.47, 1.67, 21.15], [1.67, 1.67, 21.15], [4.47, 4.47, 21.15], [3.07, 3.15, 23.09], [3.28, 0.39, 23.34], [1.66, 0.57, 24.37], [4.97, 2.68, 25.78], [0.47, 1.88, 23.6], [3.8, 4.67, 25.8], [1.96, 3.99, 27.49], [2.43, 1.97, 25.61], [0.45, 0.52, 26.01], [6.09, 0.2, 6.62], [6.13, 5.79, 8.44], [3.08, 8.77, 8.3], [4.72, 7.16, 8.95], [1.42, 10.54, 8.24], [4.71, 10.53, 8.27], [1.4, 7.17, 8.91], [0.01, 5.29, 10.37], [3.07, 9.19, 10.44], [3.07, 9.21, 12.47], [6.14, 6.14, 12.47], [1.67, 10.61, 12.47], [4.47, 7.81, 12.47], [1.67, 7.81, 12.47], [4.47, 10.61, 12.47], [3.07, 9.21, 14.45], [6.14, 6.14, 14.83], [0.0, 6.14, 16.81], [3.07, 9.21, 16.81], [4.74, 7.54, 16.81], [1.4, 10.88, 16.81], [4.74, 10.88, 16.81], [1.4, 7.54, 16.81], [0.0, 6.14, 18.8], [3.07, 9.21, 19.17], [3.07, 9.21, 21.15], [0.0, 6.14, 21.15], [1.67, 10.61, 21.15], [4.47, 7.81, 21.15], [1.67, 7.81, 21.15], [4.47, 10.61, 21.15], [3.07, 9.19, 23.14], [0.61, 4.11, 25.22], [1.93, 5.36, 26.02], [4.35, 10.29, 24.76], [0.31, 6.48, 26.44], [2.36, 11.17, 25.24], [0.57, 11.55, 23.36], [2.22, 6.44, 24.47], [2.79, 6.56, 27.43], [5.68, 0.37, 45.21], [5.87, 10.96, 44.68], [5.96, 9.17, 44.36], [4.56, 1.55, 44.05], [1.67, 8.13, 44.0], [2.59, 0.89, 43.62], [3.53, 7.05, 43.63], [2.5, 11.41, 43.31], [3.57, 5.31, 43.19], [3.64, 3.49, 42.91], [2.68, 9.65, 42.88], [1.71, 2.39, 42.38], [4.74, 8.64, 42.6], [5.74, 1.57, 42.16], [0.67, 7.66, 42.13], [5.79, 12.04, 41.73], [0.71, 5.9, 41.65], [0.66, 4.12, 41.26], [5.77, 10.28, 41.22], [4.74, 3.24, 40.91], [1.67, 9.32, 40.84], [2.73, 2.17, 40.48], [3.7, 8.32, 40.51], [2.72, 0.41, 39.98], [3.69, 6.56, 40.02], [3.7, 4.78, 39.56], [2.7, 10.92, 39.56], [1.66, 3.75, 39.23], [4.73, 9.89, 39.23], [5.76, 2.72, 38.91], [0.63, 8.86, 38.91], [5.76, 0.95, 38.41], [0.63, 7.09, 38.41], [0.63, 5.32, 37.91], [5.77, 11.46, 37.91], [4.73, 4.29, 37.59], [1.66, 10.43, 37.59], [2.69, 3.26, 37.26], [3.7, 9.4, 37.26], [2.69, 1.49, 36.76], [3.7, 7.63, 36.76], [3.7, 5.86, 36.27], [2.7, 12.0, 36.27], [1.66, 4.83, 35.94], [4.73, 10.97, 35.94], [5.76, 3.8, 35.62], [0.63, 9.94, 35.62], [5.76, 2.03, 35.12], [0.63, 8.17, 35.12], [0.63, 6.4, 34.62], [5.77, 0.26, 34.62], [4.73, 5.37, 34.3], [1.66, 11.51, 34.3], [2.69, 4.34, 33.97], [3.7, 10.48, 33.97], [2.69, 2.57, 33.47], [3.7, 8.71, 33.47], [3.7, 6.94, 32.98], [2.7, 0.8, 32.97], [1.66, 5.91, 32.65], [4.73, 12.05, 32.65], [5.76, 4.94, 32.31], [0.64, 11.08, 32.31], [5.74, 3.17, 31.83], [0.63, 9.31, 31.88], [0.65, 7.55, 31.42], [5.74, 1.4, 31.39], [4.75, 6.53, 31.0], [1.65, 0.4, 31.01], [2.7, 5.59, 30.65], [3.7, 11.68, 30.65], [2.7, 3.8, 30.28], [3.77, 9.94, 30.05], [3.77, 8.13, 29.62], [2.63, 2.05, 29.76], [1.67, 7.29, 29.46], [4.68, 1.06, 29.35], [5.85, 6.09, 29.1], [0.58, 0.11, 29.01], [5.68, 4.33, 28.61], [0.49, 10.58, 28.71], [0.52, 8.79, 28.42], [5.61, 2.64, 27.83], [4.95, 7.74, 27.74], [1.67, 1.6, 27.8], [3.45, 0.39, 27.68], [3.81, 10.9, 27.4], [4.05, 9.28, 26.49]], "largest_force_eV_per_A": 0.06}, "notes_on_the_results": {"warnings": ["In the slab of YCuO₂, the elements' potentials have shifted from the bulk's by amounts that differ by 0.33 eV, and their mean places its edges.", "YCuO₂'s bare levels, and so the dipole, are those of its partly filled plane, and may be far from a real surface's. So may the line-up, where the crystals hardly bond.", "The joined cell has rearranged, moving an atom of F in SnF₃ by 4.0 Å, and another search could end elsewhere.", "In the joined cell, through much of the slab of SnF₃, some distances between neighbours have changed by about 0.8 Å beyond any strain, so it may no longer have the structure that is named."]}, "run_times": ["structure search with the learned potential PET-MAD and D3 (168 atoms): 422 s on 16 vCPUs (Intel Xeon).", "r²SCAN+rVV10 potentials and edges of a bulk crystal in our DFT code, 2 runs (8 atoms): 5 to 6 s each on 16 vCPUs (AMD EPYC).", "HSE06 band edges of a bulk crystal in our DFT code, 2 runs (8 atoms): 7 to 12 s each on 16 vCPUs (AMD EPYC).", "r²SCAN+rVV10 relaxation of a slab in our DFT code, 3 runs (80 to 168 atoms): 107 to 646 s each on 16 vCPUs (Intel Xeon).", "r²SCAN+rVV10 single point of a slab in our DFT code, 3 runs (80 to 168 atoms): 44 to 209 s each on 16 vCPUs (Intel Xeon)."]}